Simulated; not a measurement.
{"property": "nucleation of a metal on a surface: a small cluster, flat against heaped", "metal": "Mg", "atoms": 6, "substrate": "Si(100)-(2×1), with one H on each dimer atom", "series": ["Mg clusters on Si(100)-(2×1), with one H on each dimer atom, by the number of atoms", "Clusters of 6 atoms on Si(100)-(2×1), with one H on each dimer atom, by the metal", "Clusters of 6 Mg atoms, by the substrate"], "slab": "The slab was cut from the bulk crystal, with 7 atomic layers and an H-capped back. The lowest 2 layers and their H are held. Its cell has 80 atoms. This is the flat monohydride, whereas a wafer that was last cleaned in HF is rougher and richer in H.", "method": "Plane-wave PAW DFT, with a dipole correction, a 2×2 k-mesh shifted off Γ and 0.03 eV of Gaussian smearing, from which the energies are extrapolated to none. r²SCAN+rVV10 (cutoff 510 eV) chose the structures. PBEsol (510 eV) and rev-vdW-DF2 (510 eV) relaxed those again wherever they give a value, with no wider search. All are on r²SCAN+rVV10's lattice. HSE06+D3(BJ) (510 eV) gives single points on r²SCAN+rVV10's structures. In the DFT code each final energy had a search for lower electronic states with collinear spins, which doesn't try every magnetic order. There is no spin–orbit, zero-point or thermal term, and no vibrations were calculated. The free atom is in each method's lowest state, which needn't be the real atom's.", "search": "The learned potentials PET-MAD-S v1.6.0 and PET-OMat-S v1.0.0 (with D3) and a third one relaxed 594 random, grown and altered starts, some of them as deep as the lone adatom, and any that split or came within 4.3 Å of its periodic image was dropped. r²SCAN+rVV10 at 450 eV on a 1×1 k-mesh shifted off Γ began to relax 34 of their low structures, and went on with 12, of which 6 had the full settings. A potential also chose some of the relaxations' steps, but every structure here ends on DFT's own forces (at most 0.06 eV/Å, or 0.08 in the other relaxed methods).", "definitions": "A cluster is heaped if an atom sits on top of others, or stands over 1.2 Å above one and clearly further from the slab, so an upright one counts. Any other is called flat, and can be tilted, puckered or even three-dimensional. Either may be a saddle. One under which a bond of the slab has parted counts apart, as reacted. Reactions, alloying and defects weren't searched for. But for their difference, the energies are of the lower of flat and heaped, and a positive binding is a gain.", "known_errors": "This method missed our own marks against measurements. In r²SCAN+rVV10, dimers' binding on metals had a median error of 47% (0.09 eV; always guessing the measured median gives 34%), too strong in 6 of 14, with the right sign in 10 of 11 changes over 0.1 eV. Lone atoms' binding, nearly all on metals, had a median error of 26% (0.53 eV; always guessing the measured median gives 15%), too strong in 21 of 26, with the right sign in 48 of 62 changes over 0.1 eV. Whether the flat cluster of six is the lower gave the observed wetting in 50 of 59 pairs, and wrongly said 'wets' in 9 and 'does not wet' in 0, while guessing that metals alone are wetted gets 50. No nitride, silica or passivated face was among these. A search of twice the effort from another seed, on 25 random pairs of this sort, ended over 0.1 eV lower for 8 of 129 structures and as much higher for 1 (by at most 1.2 eV, or 11% of that one's binding against free atoms). It found 6 forms that the first hadn't, and missed 3. With a denser mesh (and a metal one layer thicker) or a wider sheet, the binding per atom of 12 clusters of four against free atoms moved by at most 0.09 eV (2%). Heaped less flat moved by at most 0.11 eV (10% of its mean size), but for one case whose new search missed the lowest heap, by 2.0 eV.", "doubts": ["Some of these results are doubtful; see the notes after them."], "energies_eV": {"heaped less flat, for the whole cluster (positive if flat is lower)": {"r²SCAN+rVV10": -0.66, "PBEsol": -0.79, "rev-vdW-DF2": -0.33, "HSE06+D3(BJ)": -0.53}, "binding per atom, against lone adatoms": {"r²SCAN+rVV10": 0.39, "PBEsol": 0.24, "rev-vdW-DF2": 0.24, "HSE06+D3(BJ)": 0.25}, "binding of the last atom, against a lone adatom": {"r²SCAN+rVV10": 0.7, "PBEsol": 0.11, "rev-vdW-DF2": 0.58}, "energy per atom over the bulk metal": {"r²SCAN+rVV10": 1.14, "PBEsol": 0.98, "rev-vdW-DF2": 0.89}, "binding per atom, against free atoms": {"r²SCAN+rVV10": 0.68, "PBEsol": 0.74, "rev-vdW-DF2": 0.48, "HSE06+D3(BJ)": 0.71}, "binding against two clusters, of 4 and 2 atoms": {"r²SCAN+rVV10": 0.69, "PBEsol": -0.11, "rev-vdW-DF2": 0.6, "HSE06+D3(BJ)": 0.26}, "binding against two clusters, of 3 and 3 atoms": {"r²SCAN+rVV10": 0.88, "PBEsol": 0.07, "rev-vdW-DF2": 0.51}}, "agreement_on_the_sign": {"heaped less flat, for the whole cluster (positive if flat is lower)": "all 4 methods agree", "binding per atom, against lone adatoms": "all 4 methods agree"}, "reacted_over_the_lowest_intact_in_r²SCAN+rVV10_eV": -0.85, "structures_in_r²SCAN+rVV10": {"surface_cell_ang": [[10.87, 0.0], [0.0, 10.87]], "flat": {"shape": "planar", "raised_atoms": 0, "distances_between_neighbours_ang": [3.15, 3.16, 3.16, 3.17, 3.17, 3.19, 3.28, 3.28, 3.39], "each_atom's_nearest_in_the_slab_ang": ["H 2.61, H 2.85", "H 2.60", "H 2.78, H 2.81", "H 2.54", "H 2.88, H 3.09", "H 2.61"], "heights_over_the_clean_slab's_highest_atom_but_H_ang": [3.18, 3.46, 3.14, 3.19, 3.64, 3.42], "largest_move_of_a_slab_atom_but_H_ang": 0.02, "bader_charge_e": 0.84, "atoms'_Hirshfeld_moments_muB": [0.0, 0.0, 0.0, 0.0, 0.0, 0.0], "moment_of_the_cell_muB": 0.0, "highest_filled_and_lowest_empty_level_on_the_mesh_from_the_vacuum_eV": [-3.98, -3.49], "binding_within_the_cluster_lifted_off_and_frozen_eV": 2.07, "binding_of_that_frozen_cluster_to_the_slab_eV": 1.36, "distance_to_its_periodic_image_ang": 4.9, "atoms_from_its_middle_ang": ["Mg -0.47 -1.89 -0.16", "Mg -3.50 -1.02 0.12", "Mg -1.35 1.27 -0.20", "Mg 1.86 0.57 -0.15", "Mg 2.64 -2.46 0.30", "Mg 0.83 3.54 0.09"], "nearest_slab_atoms_ang": ["H 0.73 1.93 -1.97", "H -1.98 -0.78 -1.97", "H 0.89 -3.65 -1.95", "H 3.60 -0.94 -1.95"]}, "heaped": {"shape": "three-dimensional", "raised_atoms": 4, "distances_between_neighbours_ang": [3.0, 3.01, 3.01, 3.06, 3.09, 3.09, 3.1, 3.1, 3.12, 3.26, 3.26], "each_atom's_nearest_in_the_slab_ang": ["H 2.82", "H 2.87, H 2.87, Si 2.98, Si 2.98, H 3.14, H 3.14", "H 2.83, H 2.84, Si 3.02, Si 3.02, H 3.20, H 3.21", "H 2.79", "H 5.54", "H 3.25"], "heights_over_the_clean_slab's_highest_atom_but_H_ang": [3.82, 0.99, 1.11, 3.79, 6.23, 3.72], "largest_move_of_a_slab_atom_but_H_ang": 0.12, "bader_charge_e": 1.47, "atoms'_Hirshfeld_moments_muB": [0.0, 0.0, 0.0, 0.0, 0.0, 0.0], "moment_of_the_cell_muB": 0.0, "highest_filled_and_lowest_empty_level_on_the_mesh_from_the_vacuum_eV": [-3.62, -3.29], "binding_within_the_cluster_lifted_off_and_frozen_eV": 2.74, "binding_of_that_frozen_cluster_to_the_slab_eV": 1.35, "distance_to_its_periodic_image_ang": 7.6, "atoms_from_its_middle_ang": ["Mg -0.03 2.10 0.55", "Mg -1.90 -1.89 -2.29", "Mg 0.30 0.33 -2.17", "Mg 2.11 -0.02 0.52", "Mg 0.39 0.35 2.95", "Mg -0.86 -0.88 0.44"], "nearest_slab_atoms_ang": ["H 3.49 0.49 -1.85", "H 0.47 3.51 -1.85", "H -2.45 0.90 -1.81", "H 0.88 -2.43 -1.81", "Si -3.56 -0.68 -4.45", "Si -0.69 -3.54 -4.45", "Si -0.84 1.99 -4.42", "Si 1.97 -0.82 -4.41", "H -5.01 -1.97 -1.86", "H -1.99 -4.99 -1.86", "Si -2.73 1.19 -3.26", "Si 1.17 -2.71 -3.26"]}, "reacted": {"shape": "three-dimensional", "distances_between_neighbours_ang": [2.84, 2.89, 2.89, 2.92, 2.99, 3.04, 3.04, 3.09, 3.22], "each_atom's_nearest_in_the_slab_ang": ["H 2.28", "H 1.91", "H 2.28, H 2.32", "H 2.12", "H 1.85, Si 2.78, Si 2.85", "H 2.63, Si 2.79, H 2.89, Si 2.93, Si 2.93, Si 3.02, Si 3.04, Si 3.13"], "heights_over_the_clean_slab's_highest_atom_but_H_ang": [0.9, 2.98, 1.05, 2.25, 2.52, 0.14], "slab_bonds_parted": {"H–Si": 1}, "largest_move_of_a_slab_atom_but_H_ang": 0.27, "atoms'_Hirshfeld_moments_muB": [0.0, 0.0, 0.0, 0.0, 0.0, 0.0], "moment_of_the_cell_muB": 0.0, "highest_filled_and_lowest_empty_level_on_the_mesh_from_the_vacuum_eV": [-3.54, -3.27], "distance_to_its_periodic_image_ang": 6.1, "atoms_from_its_middle_ang": ["Mg -1.11 0.90 -0.74", "Mg -0.62 -1.27 1.34", "Mg -2.96 -1.35 -0.59", "Mg 1.44 0.76 0.61", "Mg 2.07 -2.05 0.88", "Mg 1.19 3.01 -1.50"], "nearest_slab_atoms_ang": ["H 0.56 -2.73 1.72", "H 3.27 1.50 -0.17", "H 2.73 -3.68 -0.32", "H -5.22 -1.14 -0.31", "H -3.00 2.06 -0.21", "H -2.75 -3.64 -0.31", "H -0.26 4.78 -0.21", "Si 0.52 -1.52 -1.37", "Si -0.64 5.11 -1.62", "Si 2.23 -3.23 -1.71", "Si -3.39 2.39 -1.64", "Si 3.41 1.10 -1.63", "Si -1.45 3.17 -2.76", "Si -1.23 -2.29 -2.83", "Si -2.34 -4.07 -1.72", "Si 1.43 0.24 -2.68", "Si 0.05 1.75 -4.02", "Si -4.06 0.46 -2.83", "Si -5.78 -0.64 -1.65", "Si 1.25 5.83 -2.84", "Si 4.06 3.05 -2.83", "Si 2.70 4.48 -4.15"]}}, "states_in_HSE06+D3(BJ)": {"flat": {"moment_of_the_cell_muB": 0.0, "highest_filled_and_lowest_empty_level_on_the_mesh_from_the_vacuum_eV": [-4.07, -3.34]}, "heaped": {"moment_of_the_cell_muB": 0.0, "highest_filled_and_lowest_empty_level_on_the_mesh_from_the_vacuum_eV": [-3.7, -3.16]}, "clean slab": {"band_edges_from_the_vacuum_on_a_2x2_mesh_through_Gamma_eV": [-5.43, -3.59]}, "D3's_part_of_heaped_less_flat_which_can_jump_with_coordination_eV": 0.01}, "lone_adatom": {"binding_against_the_free_atom_eV": {"r²SCAN+rVV10": 0.29, "PBEsol": 0.49, "rev-vdW-DF2": 0.24, "HSE06+D3(BJ)": 0.46}, "in_r²SCAN+rVV10": {"each_atom's_nearest_in_the_slab_ang": ["H 2.95, H 2.95, H 2.95, H 2.95, Si 3.02, Si 3.02"], "heights_over_the_clean_slab's_highest_atom_but_H_ang": [1.11], "largest_move_of_a_slab_atom_but_H_ang": 0.07, "bader_charge_e": 0.61, "atoms'_Hirshfeld_moments_muB": [0.0], "moment_of_the_cell_muB": 0.0, "highest_filled_and_lowest_empty_level_on_the_mesh_from_the_vacuum_eV": [-4.2, -3.46]}}, "free_atom's_unpaired_electrons": {"r²SCAN+rVV10": 0.0, "PBEsol": 0.0, "rev-vdW-DF2": 0.0, "HSE06+D3(BJ)": 0.0}, "bulk_metal_cohesive_energy_eV": {"r²SCAN+rVV10": 1.82, "PBEsol": 1.72, "rev-vdW-DF2": 1.37}, "clean_slab_in_r²SCAN+rVV10": {"band_edges_from_the_vacuum_on_a_2x2_mesh_through_Gamma_eV": [-5.19, -3.77]}, "other_runs": "Those of the lone adatom, the clean slab and the other references are in this pair's record of two atoms, and each smaller cluster's in its own.", "notes_on_the_results": {"doubts": ["The flat cluster rests on top of the surface's caps, 2.2 Å higher than the foot of the heaped one, which reaches between them, so heaped less flat isn't a preference of shape. Starts at the lone adatom's depth left no lower intact flat one, though a flat one between them may have been missed.", "The lowest clusters of 2, 3 and 4 lie at another depth than this size's, by over 1.5 Å. So a binding that counts from such a one includes a change of place, and can be large and of either sign.", "The lone adatom is only metastable. A separate search found one that stretches or opens a bond of the surface, and is more strongly bound by 0.47 eV in r²SCAN+rVV10 (62% of its binding) and 0.17 eV in rev-vdW-DF2 (41% of its binding).", "With 5 and 6 Mg a learned potential gave a lower structure that came too near its periodic image, such as an endless chain, so a larger cell may hold a lower and longer shape.", "With 4, 5 and 6 Mg a reacted structure lies lower in r²SCAN+rVV10, so the intact ones that the energies use are only metastable.", "The program questioned the state or energy of the lone adatom in HSE06+D3(BJ) (dispersion_reference_change) and the flat cluster in HSE06+D3(BJ) (dispersion_reference_change)."]}, "run_times": ["relaxations with a learned potential, and not DFT, 5 runs (86 atoms): 1 to 15 s each on one shared H100.", "search for a cluster's structures on the learned potential PET-MAD-S v1.6.0 (86 atoms): 737 s on 8 vCPUs (AMD EPYC).", "search for a cluster's structures on the learned potential PET-OMat-S v1.0.0 (86 atoms): 506 s on 8 vCPUs (AMD EPYC).", "r²SCAN+rVV10 points of a first look at a cluster, in the DFT code, 8 runs (86 atoms): 10 to 16 s each on one H100.", "r²SCAN+rVV10 points of a first look at a cluster (first steps chosen on PET-OMat-S v1.0.0, corrected to them), in the DFT code, 14 runs (86 atoms): 16 to 27 s each on one H100.", "r²SCAN+rVV10 points of a first look at a cluster (first steps chosen on PET-MAD-S v1.6.0, corrected to them), in the DFT code, 12 runs (86 atoms): 18 to 47 s each on one H100.", "r²SCAN+rVV10 points that relax a cluster, in the DFT code, 5 runs (86 atoms): 8 to 10 s each on one H100.", "r²SCAN+rVV10 points that relax a cluster (first steps chosen on PET-OMat-S v1.0.0, corrected to them), in the DFT code, 5 runs (86 atoms): 16 to 44 s each on one H100.", "r²SCAN+rVV10 points that relax a cluster (first steps chosen on PET-MAD-S v1.6.0, corrected to them), in the DFT code, 2 runs (86 atoms): 17 to 19 s each on one H100.", "r²SCAN+rVV10 points that relax a cluster, with the search for lower states, in the DFT code, 3 runs (86 atoms): 15 to 25 s each on one H100.", "r²SCAN+rVV10 points that relax a cluster, with the search for lower states (first steps chosen on PET-OMat-S v1.0.0, corrected to them), in the DFT code, 2 runs (86 atoms): 24 to 33 s each on one H100.", "r²SCAN+rVV10 points that relax a cluster, with the search for lower states (first steps chosen on PET-MAD-S v1.6.0, corrected to them), in the DFT code (86 atoms): 42 s on one H100.", "search for a cluster's structures at the lone adatom's depth, on the learned potential PET-MAD-S v1.6.0, 2 runs (86 atoms): 130 to 169 s each on 16 vCPUs (Intel Xeon).", "search for a cluster's structures at the lone adatom's depth, on the learned potential PET-OMat-S v1.0.0, 2 runs (86 atoms): 105 to 129 s each on 16 vCPUs (AMD EPYC).", "PBEsol points that relax a cluster, with the search for lower states, in the DFT code, 2 runs (86 atoms): 14 to 19 s each on one H100.", "rev-vdW-DF2 points that relax a cluster, with the search for lower states, in the DFT code, 2 runs (86 atoms): 15 s each on one H100.", "HSE06+D3(BJ) single point of a cluster on its slab, with the search for lower states, in the DFT code, 2 runs (86 atoms): 29 to 30 s each on one H100.", "r²SCAN+rVV10 single points of a cluster lifted off its slab, with the search for lower states, in the DFT code, 2 runs (6 atoms): 15 to 17 s each on one H100."]}